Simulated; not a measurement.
{"formula": "Nb5Al3B", "space_group": "P6_3/mcm", "property": "orbital make-up of the electronic states", "method": {"name": "r²SCAN, with Löwdin's projections of the states", "program": "our DFT code", "known_error": "In our tests on 61 crystals, our DFT code and VASP agreed within 0.05 eV on a centre and 1 point on a share nine times in ten, but another choice of orbitals often changes a share by 10 to 60% of itself, and typically moves a centre by 0.1 eV, or by 0.3 for an early metal's d and 0.7 for a metal's p."}, "notes": ["Our DFT code projects the states on free atoms' orbitals, made orthogonal by Löwdin's method, and our own script averages over energy, so counts and shares are approximate.", "A shell's centre is the mean energy of the middle 80% of its filled states, over all its element's atoms, and its marks are the means around their 10% and 90% points. Its count includes its share of the bonds, so a formally empty shell has one too.", "Energies are from the Fermi level, and states are counted down to −17 eV. A shell may have gaps between its marks, so its centre is a mean and needn't be a level. Weight in a distant band can pull a mark far out, and the centre too.", "Densities of states are of both spins, and are converged to about 5%, except beside narrow peaks and in dips. Those at the Fermi level are averaged over about 0.1 eV, so beside a steep edge they take in its tail.", "The rest of the states lies in shells that aren't named, such as most elements' outer s, or in no orbital, as between the atoms. Most metals' empty p shells aren't projected on, so their neighbours' counts and shares take in part of that weight."], "structure": {"cell": {"a": 7.888, "c": 5.305}, "sites": [["Nb", "4d", "1/3", "2/3", 0], ["Nb", "6g", 0.2404, 0, 0.25], ["Al", "6g", 0.5972, 0, 0.25], ["B", "2b", 0, 0, 0]], "relaxed_in": "r²SCAN", "starting_structure": "a guess, made by putting other elements into another crystal's structure, and relaxing or resizing it with learned potentials"}, "values": {"filled_shells": {"Nb 4d": {"electrons_per_atom": 4.2, "centre_eV": -2.14, "lower_mark_eV": -5.0, "upper_mark_eV": -0.5}, "Al 3p": {"electrons_per_atom": 2.2, "centre_eV": -2.36, "lower_mark_eV": -5.3, "upper_mark_eV": -0.5}, "B 2p": {"electrons_per_atom": 2.3, "centre_eV": -3.15, "lower_mark_eV": -5.6, "upper_mark_eV": -1.6}}, "states_at_the_fermi_level_per_eV_per_atom": 0.4, "mean_states_per_eV_per_atom_in_ranges_from_the_fermi_level": {"−1.5 to 0 eV": 0.7, "−0.3 to 0 eV": 0.58, "0 to 0.3 eV": 0.42, "0 to 1.5 eV": 0.56}, "shares_at_the_fermi_level_percent": {"Nb 4d": 73, "Al 3p": 16, "B 2p": 4, "the rest": 7}, "states_at_the_fermi_level_per_eV_per_atom_of_its_element": {"Nb 4d": 0.53, "Al 3p": 0.2, "B 2p": 0.13}}, "ground_state": {"method": "r²SCAN", "program": "our DFT code", "energy_above_hull_meV_per_atom": 15, "magnetic_order": "none"}, "notes_on_the_results": {"notes": ["Within 1.5 eV of the Fermi level the density of states, per eV and atom and averaged over about 0.1 eV, is highest (1.25) at the lower end of that range. Within 1.5 eV of the Fermi level it is lowest (0.32) at +0.30 eV."]}, "run_times": {"this_property": ["Our DFT code, r²SCAN single point with density of states (18 atoms, 175 k-points, 1,300-point k-mesh for the density of states): 19 s on 16 vCPUs (AMD EPYC)."]}}